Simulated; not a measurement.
{"formula": "BaSbS2F", "space_group": "P-1", "property": "Bader charges", "method": {"name": "r²SCAN+rVV10, with Bader's analysis of the density", "program": "our DFT code", "known_error": "In our tests on over 100 crystals, our DFT code's and VASP's mean charges of an element differed by 0.01 e in the median, and by about 0.3 e at most, in perchlorates, where our DFT code's match a calculation with all the electrons."}, "notes": ["Sites are numbered by element in the order of the structure's list, and are given only where an element's atoms differ by 0.05 e or more.", "A Bader charge is not an oxidation state: in a salt it's usually smaller, and in an alloy it also counts how the atoms share the space.", "Our own script averages the atoms' charges, and gives any maximum of the density on a bond between two like atoms of a non-metal or metalloid to those atoms.", "The values leave out spin–orbit coupling.", "The remaining notes are on the crystal's structure and ground state.", "The gap in r²SCAN+rVV10 is typically 20 to 30% too narrow, by our tests."], "values": {"mean_charges_e": {"Ba": 1.62, "Sb": 1.22, "S": -0.99, "F": -0.85}, "charges_of_unlike_sites_e": {"S1": -0.89, "S2": -1.09, "S3": -1.08, "S4": -0.9}, "mean_basin_volumes_Å3": {"Ba": 24.0, "Sb": 26.2, "S": 30.4, "F": 14.2}}, "structure": {"cell": {"a": 6.045, "b": 6.194, "c": 13.457, "alpha": 85.16, "beta": 85.74, "gamma": 89.75}, "sites": [["Ba", "2i", 0.2292, 0.4756, 0.114], ["Ba", "2i", 0.2707, 0.0167, 0.8872], ["Sb", "2i", 0.2359, 0.9694, 0.373], ["Sb", "2i", 0.2686, 0.6163, 0.6259], ["S", "2i", 0.1485, 0.361, 0.3804], ["S", "2i", 0.2156, 0.9569, 0.1981], ["S", "2i", 0.2841, 0.5282, 0.8001], ["S", "2i", 0.3454, 1.012, 0.628], ["F", "2i", -0.0001, 0.7504, 0.0013], ["F", "2i", 0.4999, 0.2532, 0.9983]], "relaxed_in": "r²SCAN+rVV10", "starting_structure": "a guess, made by putting other elements into another crystal's structure, and relaxing or resizing it with learned potentials"}, "ground_state": {"method": "r²SCAN+rVV10", "program": "our DFT code", "energy_above_hull_meV_per_atom": 0, "magnetic_order": "none"}, "run_times": {"this_property": ["Our DFT code, r²SCAN+rVV10 single point with Bader charges (20 atoms, 96 k-points): 22 s on 16 vCPUs (AMD EPYC)."]}}